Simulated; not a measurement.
{"formula": "Cs3Rh2O6", "space_group": "R-3", "property": "orbital make-up of the electronic states", "method": {"name": "r²SCAN, with Löwdin's projections of the states", "program": "our DFT code", "known_error": "In our tests on 61 crystals, our DFT code and VASP agreed within 0.05 eV on a centre and 1 point on a share nine times in ten, but another choice of orbitals often changes a share by 10 to 60% of itself, and typically moves a centre by 0.1 eV, or by 0.3 for an early metal's d and 0.7 for a metal's p."}, "notes": ["Our DFT code projects the states on free atoms' orbitals, made orthogonal by Löwdin's method, and our own script averages over energy, so counts and shares are approximate.", "A shell's centre is the mean energy of the middle 80% of its filled states, over all its element's atoms, and its marks are the means around their 10% and 90% points. Its count includes its share of the bonds, so a formally empty shell has one too.", "What a shell has below the lowest energy that is counted, as in the 2s bands of N, O and F, is left out, so its count can be short.", "Energies are from the Fermi level, and states are counted down to −12 eV, or −17 for Cs 5p. A shell may have gaps between its marks, so its centre is a mean and needn't be a level. Weight in a distant band can pull a mark far out, and the centre too.", "Densities of states are of both spins, and are converged to about 5%, except beside narrow peaks and in dips. Those at the Fermi level are averaged over about 0.1 eV, so beside a steep edge they take in its tail.", "The empty d shell of Cs isn't projected on, though those of Ca, Sr and Ba are. So the other atoms' figures take in part of that weight, and can read up to about a fifth higher than they would beside one of those three.", "The rest of the states lies in shells that aren't named, such as most elements' outer s, or in no orbital, as between the atoms. Most metals' empty p shells aren't projected on, so their neighbours' counts and shares take in part of that weight.", "These states are calculated without spin–orbit coupling, which would split Cs 5p.", "The remaining notes are on the crystal's structure and ground state.", "Without a U, r²SCAN can turn an insulating oxide or halide with moments into a metal.", "r²SCAN can give a metal moments that are too large, or that the real one lacks, and can choose the wrong order."], "caution": "The crystal's structure or ground state is in some doubt; see the notes after the results.", "structure": {"cell": {"a": 11.882, "c": 10.546}, "sites": [["Cs", "18f", 0.0288, 0.4026, 0.3249], ["Rh", "3a", 0, 0, 0], ["Rh", "3b", 0, 0, 0.5], ["Rh", "6c", 0, 0, 0.2499], ["O", "18f", 0.021, 0.1356, 0.3765], ["O", "18f", 0.0317, 0.1381, 0.8743]], "relaxed_in": "r²SCAN", "starting_structure": "a guess, made by putting other elements into another crystal's structure, and relaxing or resizing it with learned potentials"}, "values": {"filled_shells": {"Cs 5p": {"electrons_per_atom": 5.9, "centre_eV": -8.15, "lower_mark_eV": -8.8, "upper_mark_eV": -7.0}, "Rh 4d": {"electrons_per_atom": 6.9, "centre_eV": -3.79, "lower_mark_eV": -6.2, "upper_mark_eV": -0.6}, "O 2p": {"electrons_per_atom": 4.9, "centre_eV": -3.08, "lower_mark_eV": -5.9, "upper_mark_eV": -1.0}}, "states_at_the_fermi_level_per_eV_per_atom": 0.11, "mean_states_per_eV_per_atom_in_ranges_from_the_fermi_level": {"−1.5 to 0 eV": 0.56, "−0.3 to 0 eV": 0.27, "0 to 0.3 eV": 0.15, "0 to 1.5 eV": 0.18}, "shares_at_the_fermi_level_percent": {"Rh 4d": 50, "O 2p": 46, "the rest": 4}, "states_at_the_fermi_level_per_eV_per_atom_of_its_element": {"Rh 4d": 0.3, "O 2p": 0.093}}, "ground_state": {"method": "r²SCAN", "program": "our DFT code", "energy_above_hull_meV_per_atom": 0, "magnetic_order": "ferromagnetic", "kind_of_order_is_decided_in_this_method": false}, "notes_on_the_results": {"notes": ["Within 1.5 eV of the Fermi level the density of states, per eV and atom and averaged over about 0.1 eV, is highest (0.92) at the lower end of that range. Within 1.5 eV of the Fermi level it is lowest (0.000) at the upper end of that range.", "The remaining notes are on the crystal's structure and ground state.", "The magnetic order is undecided, since an order that lay near or below parallel spins in rougher runs has no final run on this structure.", "A distortion to a lower symmetry shifts atoms by up to 0.03 Å, which is averaged out in the structure that is given.", "The ground state leaves out spin–orbit coupling, which is strong on Rh, and can change or remove the moments, and with them the order and any gap."]}, "run_times": {"this_property": ["Our DFT code, r²SCAN single point with density of states (22 atoms, 5×5×5 k-mesh, 9×9×9 k-mesh for the density of states, spin-polarised): 5.8 min on 16 vCPUs (Intel Xeon)."]}}